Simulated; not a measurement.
{"material": "P6₃/mmc InGaO₃(0001) on Fd-3m Si(111)", "family": "junctions of semiconductors and insulators", "design": {"substrate": "Si", "film": "InGaO3", "fit": 1}, "method": "One abrupt interface between two stoichiometric slabs in vacuum, at 0 K, with the film strained to the substrate. Indices are on the axes of each space group's standard setting. Each crystal was relaxed beforehand in r²SCAN+rVV10 in VASP. The learned potential PET-MAD ranked its faces and endings, and with D3 chose the arrangement, and but for magnetic metals and some other magnets set the film's thinning and inner displacements and each slab's far face, which DFT holds as they are. r²SCAN+rVV10 in our DFT code (PAW, 480 eV, dipole correction) relaxed up to 6 Å on each side of the interface, and the same atoms of each slab alone, for up to three pairs of endings. The values are those of the pair with the highest work of separation less the cost of its two cuts, which is the potential's less what the bare slabs gain in DFT. A bare slab of diamond, Si, Ge or SiC is then run again, as a single point, from parallel and opposed spins on its atoms that lack a fourth neighbour. If that lowers it by over 0.02 J/m², the joined cell is run from the same start. A cell that spin lowers by over 0.005 J/m², and leaves with a force of over 0.3 eV/Å, is relaxed again with it, and each cell's lowest state counts. That is done for the first pair of endings, and for any other that trails it by less than the first's bare slabs gain plus 0.15 J/m², and their ranking then counts each joined cell's gain too. Band edges are those of the unstrained bulk crystals in HSE06, plus any spin–orbit shift, lined up by the atoms' potentials in each slab's middle, and followed to the interface along any field there. The spin–orbit shifts of InGaO₃ are from r²SCAN in VASP.", "check_against_measurements": {"summary": "The valence offsets were compared with published measurements on 103 pairs, whatever face was measured, and the conduction offsets on 40, many of them derived from measured gaps. They were 0.91 and 0.93 eV off (root mean square). Half of the valence offsets were within 0.38 eV, but 19 missed by over 1 eV, and the worst by 3.9 eV. Sorted afterwards, those with a face that is said to be made neutral by a partly filled plane, or with a warning of a field, did no better than predicting no change, and those with a gap of over 6 eV were about 1.2 eV off. The work and the dipole are unchecked. About a fifth of the library was added after this comparison: most of its magnets, ordered alloys and semimetals, every crystal of over 24 atoms, and those with Pr, Nd or a noble gas.", "properties": {"valence offset": {"bar": "missed, with a mean error in a change of 0.92 eV, against a bar of 0.35 and 1.76 for predicting no change", "least_change_taken_as_resolved": "0.95 eV"}, "conduction offset": {"bar": "missed, with a mean error in a change of 0.70 eV, against a bar of 0.35 and 1.42 for predicting no change", "least_change_taken_as_resolved": "0.95 eV"}}}, "known_limit": "Our DFT code often warns that a k-mesh, which is shifted off Γ, lacks the crystal's symmetry. For 107 bulk crystals with that warning, the HSE06 gaps were within 0.1 eV of VASP's. Its effect on the slabs is untested.", "warnings": ["Nothing tests how far the two crystals would react in time, or whether this interface could be grown. Other faces, endings or oxygen contents can give very different values."], "caution": "Some of these results are doubtful; see the notes after them.", "substrate": {"formula": "Si", "space_group": "Fd-3m", "lattice_lengths_A": [5.431, 5.431, 5.431], "face": "(111)", "cells_in_the_ending": 1, "outer_planes_before_relaxing": "Si, Si at 0.8 Å", "hse06_gap_eV": 1.12, "r2scan_rvv10_gap_without_spin_orbit_coupling_eV": 0.72, "spin_orbit_coupling_included": false, "bare_ionisation_energy_eV": 5.17, "bare_electron_affinity_eV": 4.05}, "film": {"formula": "InGaO3", "space_group": "P6_3/mmc", "lattice_lengths_A": [3.322, 3.322, 12.027], "face": "(0001)", "cells_in_the_ending": 2, "outer_planes_before_relaxing": "GaO, O₂ at 2.0 Å", "on_the_relaxed_bare_face": "each element's outermost atom lies at a depth of 0.0 Å for O, 0.7 Å for Ga and 3.5 Å for In", "note": "The lattice lengths are the unstrained crystal's, and the bare levels the strained film's.", "hse06_gap_eV": 3.29, "r2scan_rvv10_gap_without_spin_orbit_coupling_eV": 2.19, "spin_orbit_coupling_included": true, "bare_ionisation_energy_eV": 7.94, "bare_electron_affinity_eV": 4.66}, "fit": "4 cells of InGaO₃(0001) on 3 of Si(111), with [2-1-10] along [1-21], in 38.3 Å² and 111 atoms; the film is strained by +0.1% and +0.1% in the plane and +0.0% along its normal", "values": {"valence_offset_eV": -2.92, "conduction_offset_eV": -0.75, "work_of_separation_J_per_m2": 2.06, "shortest_distance_across_A": 1.7, "interface_dipole_eV": -0.14, "alignment": "staggered (type II), with the lower conduction edge in InGaO₃ and the higher valence edge in Si"}, "standard_errors": {"valence_offset_eV": 0.2, "conduction_offset_eV": 0.2, "interface_dipole_eV": 0.2}, "definitions": {"valence_offset_eV": "The film's valence edge less the substrate's.", "conduction_offset_eV": "The film's conduction edge less the substrate's.", "work_of_separation_J_per_m2": "The energy to part the interface into two relaxed slabs, with the film still strained.", "shortest_distance_across_A": "The shortest distance between an atom of the substrate and one of the film.", "interface_dipole_eV": "How far joining raises the film's levels against the substrate's, from where a common vacuum level puts them.", "standard_errors": "Rough allowances for tied endings, a field in a slab, charge in r²SCAN's bands or a semimetal's gap on the k-mesh. They aren't statistical, and leave out the method's own error."}, "search": ["the learned potential PET-MAD, with D3's dispersion, relaxed 32 placings, and has a work of separation of 2.33 J/m² for this one", "Si ends, before relaxing and in one cell of its face, in Si, Si at 0.8 Å", "InGaO₃(0001) is made neutral by a partly filled outer plane, and ends, before relaxing and in 2 cells of its face, in GaO, O₂ at 2.0 Å", "the far face of Si, away from the interface, is capped with hydrogen, which the count of atoms includes"], "other_endings": [], "bonding": "shortest distance across 1.70 Å (O–Si, the film's atom first); contacts within 1.17 times their covalent radii and 0.7 Å of both atoms' shortest: O–Si 5.2 per nm² at 1.70–1.72 Å, Ga–Si 2.6 per nm² at 2.53 Å", "structure": {"cell_A": [[0.0, 6.652, 0.0], [-5.76, -3.326, 0.0], [0.0, 0.0, 60.48]], "symbols": "Si Si Si Si Si Si Si Si Si Si Si Si Si Si Si Si H Si Si Si Si Si Si Si Si Si Si Si Si Si Si Si Si H Si Si Si Si Si Si Si Si Si Si Si Si Si Si Si Si H Ga O O O In In O O Ga O Ga O O O In In O O Ga O Ga O O O In In O O O Ga Ga O O O In In O O Ga O Ga O O O In In O O Ga O Ga O O O In In O O O Ga", "substrate_atoms": 51, "positions_from_the_learned_potential_A": [[-3.83, 0.0, 9.38], [-1.91, 1.11, 10.13], [-1.91, 1.11, 12.48], [-3.83, 2.22, 13.26], [-3.84, 2.22, 15.61], [-3.84, -0.0, 16.39], [-3.84, -0.0, 18.74], [-1.92, 1.11, 19.53], [-1.92, 1.11, 21.88], [-3.84, 2.22, 22.66], [-3.84, 2.22, 25.02], [-3.84, 0.0, 25.8], [-3.82, -0.0, 28.14], [-1.95, 1.09, 29.08], [-1.99, 1.09, 31.53], [-4.05, 2.3, 32.1], [-3.83, 0.01, 7.88], [-5.75, 3.33, 9.38], [-3.83, 4.44, 10.13], [-3.83, 4.44, 12.48], [-5.75, -1.11, 13.26], [-0.0, 2.22, 15.61], [-5.76, 3.33, 16.39], [-5.76, 3.33, 18.74], [-3.84, -2.22, 19.53], [-3.84, -2.22, 21.88], [-5.76, -1.11, 22.66], [-5.76, -1.11, 25.02], [-5.76, 3.33, 25.8], [-0.03, 0.03, 28.16], [-3.83, 4.43, 28.9], [-3.81, 4.45, 31.24], [-5.75, -1.04, 31.93], [-5.75, 3.33, 7.88], [-1.91, 3.33, 9.38], [-5.75, 1.11, 10.13], [-5.75, 1.11, 12.48], [-1.91, 5.55, 13.26], [-1.92, -1.11, 15.61], [-1.92, 3.33, 16.39], [-1.92, 3.33, 18.74], [-0.0, 4.43, 19.53], [-0.0, 4.43, 21.88], [-1.92, 5.54, 22.66], [-1.92, 5.54, 25.02], [-1.92, 3.33, 25.8], [-1.94, 3.28, 28.15], [-0.01, 4.44, 28.78], [-0.03, 4.45, 31.07], [-1.86, 5.42, 32.16], [-1.91, 3.33, 7.88], [-1.89, 2.32, 51.9], [-1.97, 0.66, 52.6], [-4.28, 0.66, 50.03], [-1.5, 2.32, 50.12], [-5.24, 2.32, 49.08], [-2.44, 0.66, 48.92], [-3.35, -1.0, 47.92], [-0.5, 0.66, 47.99], [-3.37, -1.0, 46.0], [-5.29, 2.32, 46.0], [-0.49, 0.66, 46.0], [-2.41, 0.66, 46.0], [-3.37, -1.0, 44.04], [-0.49, 0.66, 44.04], [-5.29, 2.32, 42.99], [-2.41, 0.66, 42.99], [-4.33, 0.66, 41.94], [-1.45, 2.32, 41.94], [-4.33, 0.66, 39.99], [-5.29, 2.32, 39.99], [-1.45, 2.32, 39.99], [-2.41, 0.66, 39.99], [-4.29, 0.62, 38.01], [-1.43, 2.33, 38.0], [-5.25, 2.31, 37.07], [-2.38, 0.7, 36.9], [-3.64, -1.35, 35.68], [-0.38, 0.64, 35.85], [-4.74, 2.65, 33.64], [-4.82, -2.3, 34.56], [-1.89, -1.0, 51.9], [-1.97, 3.99, 52.6], [-4.28, 3.99, 50.03], [-1.5, 5.65, 50.12], [-5.24, -1.0, 49.08], [-2.44, 3.99, 48.92], [-3.35, 2.32, 47.92], [-0.5, 3.98, 47.99], [-3.37, 2.32, 46.0], [-5.29, -1.0, 46.0], [-0.49, 3.99, 46.0], [-2.41, 3.99, 46.0], [-3.37, 2.32, 44.04], [-0.49, 3.99, 44.04], [-5.29, -1.0, 42.99], [-2.41, 3.99, 42.99], [-4.33, 3.99, 41.94], [-1.45, 5.65, 41.94], [-4.33, 3.99, 39.99], [-5.29, -1.0, 39.99], [-1.45, 5.65, 39.99], [-2.41, 3.99, 39.99], [-4.33, 3.99, 38.07], [-1.52, 5.68, 37.91], [-5.28, -1.0, 37.13], [-2.44, 3.95, 36.96], [-3.37, 2.3, 35.99], [-0.47, 4.07, 35.87], [-5.56, -0.79, 33.59], [-0.52, 4.46, 34.06]], "relaxed_positions_A": [[-3.83, 0.0, 9.38], [-1.91, 1.11, 10.13], [-1.91, 1.11, 12.48], [-3.83, 2.22, 13.26], [-3.84, 2.22, 15.61], [-3.84, 0.0, 16.39], [-3.84, 0.0, 18.74], [-1.92, 1.11, 19.53], [-1.92, 1.11, 21.88], [-3.84, 2.22, 22.66], [-3.84, 2.22, 25.02], [-3.84, 0.0, 25.8], [-3.81, -0.01, 28.15], [-1.95, 1.09, 29.1], [-1.99, 1.07, 31.57], [-4.05, 2.26, 32.11], [-3.83, 0.01, 7.88], [-5.75, 3.33, 9.38], [-3.83, 4.44, 10.13], [-3.83, 4.44, 12.48], [-5.75, -1.11, 13.26], [0.0, 2.22, 15.61], [-5.76, 3.33, 16.39], [-5.76, 3.33, 18.74], [-3.84, -2.22, 19.53], [-3.84, -2.22, 21.88], [-5.76, -1.11, 22.66], [-5.76, -1.11, 25.02], [-5.76, 3.33, 25.8], [-0.03, 0.03, 28.16], [-3.83, 4.43, 28.91], [-3.82, 4.41, 31.26], [-5.74, -1.07, 31.96], [-5.75, 3.33, 7.88], [-1.91, 3.33, 9.38], [-5.75, 1.11, 10.13], [-5.75, 1.11, 12.48], [-1.91, 5.55, 13.26], [-1.92, -1.11, 15.61], [-1.92, 3.33, 16.39], [-1.92, 3.33, 18.74], [0.0, 4.43, 19.53], [0.0, 4.43, 21.88], [-1.92, 5.54, 22.66], [-1.92, 5.54, 25.02], [-1.92, 3.33, 25.8], [-1.94, 3.27, 28.15], [-0.01, 4.43, 28.78], [-0.05, 4.43, 31.07], [-1.87, 5.39, 32.2], [-1.91, 3.33, 7.88], [-1.89, 2.34, 51.91], [-1.96, 0.68, 52.61], [-4.28, 0.68, 50.04], [-1.5, 2.34, 50.13], [-5.24, 2.34, 49.09], [-2.44, 0.68, 48.93], [-3.35, -0.98, 47.93], [-0.5, 0.68, 48.01], [-3.37, -0.98, 46.01], [-5.29, 2.34, 46.01], [-0.49, 0.68, 46.01], [-2.41, 0.68, 46.01], [-3.37, -0.98, 44.06], [-0.49, 0.68, 44.06], [-5.29, 2.34, 43.01], [-2.41, 0.68, 43.01], [-4.33, 0.68, 41.96], [-1.45, 2.34, 41.96], [-4.33, 0.68, 40.0], [-5.29, 2.34, 40.0], [-1.45, 2.34, 40.0], [-2.41, 0.68, 40.0], [-4.29, 0.65, 38.03], [-1.44, 2.33, 38.02], [-5.24, 2.34, 37.08], [-2.4, 0.7, 36.83], [-3.61, -1.28, 35.72], [-0.34, 0.67, 35.85], [-4.75, 2.58, 33.65], [-4.76, -2.29, 34.56], [-1.89, -0.98, 51.91], [-1.96, 4.01, 52.61], [-4.28, 4.01, 50.04], [-1.5, 5.67, 50.13], [-5.24, -0.98, 49.09], [-2.44, 4.0, 48.93], [-3.35, 2.34, 47.93], [-0.5, 4.0, 48.01], [-3.37, 2.34, 46.01], [-5.29, -0.98, 46.01], [-0.49, 4.01, 46.01], [-2.41, 4.0, 46.01], [-3.37, 2.34, 44.06], [-0.49, 4.0, 44.06], [-5.29, -0.98, 43.01], [-2.41, 4.01, 43.01], [-4.33, 4.01, 41.96], [-1.45, 5.67, 41.96], [-4.33, 4.01, 40.0], [-5.29, -0.98, 40.0], [-1.45, 5.67, 40.0], [-2.41, 4.01, 40.0], [-4.33, 4.01, 38.09], [-1.5, 5.71, 37.95], [-5.29, -0.97, 37.14], [-2.43, 3.98, 36.98], [-3.37, 2.35, 35.99], [-0.47, 4.1, 35.88], [-5.53, -0.75, 33.61], [-0.45, 4.46, 34.07]], "largest_force_eV_per_A": 0.048}, "spins_of_the_dangling_bonds": ["from a start with opposed spins, and in our DFT code's spheres, the 3 atoms with dangling bonds on Si's joining face keep 0.22 to 0.24 µB, of both signs, when it's bare, and next to none in the joined cell", "spin on the dangling bonds of its joining face lowers Si's bare slab by 0.21 J/m², once it's relaxed again", "starting the dangling bonds with spin lowers the joined cell by next to nothing"], "notes_on_the_results": {"warnings": ["Alone, the slab of Si isn't fully reconstructed, and only its spins keep states out of the depths of its gap. Its bare levels, the dipole and the work may therefore be far from a real surface's, and so may the line-up where the crystals hardly bond.", "The slab of InGaO₃ carries a field, by which its levels are put 0.44 eV lower at the interface than in its middle. The values are less sure for that.", "InGaO₃'s bare levels, and so the dipole, are those of its partly filled plane, and may be far from a real surface's. So may the line-up, where the crystals hardly bond.", "In r²SCAN's narrower gaps the two crystals' bands overlap, so charge that passes between them may make the offsets too small.", "The joined cell has rearranged, moving an atom of Ga in InGaO₃ by 1.6 Å, and another search could end elsewhere.", "The dangling bonds' spins were started only in the collinear ways that the method names, on structures that were found without them. r²SCAN often favours magnetism too much, and the real face may have none."]}, "run_times": ["structure search with the learned potential PET-MAD and D3 (111 atoms): 238 s on 16 vCPUs (Intel Xeon).", "r²SCAN+rVV10 potentials and edges of a bulk crystal in our DFT code, 2 runs (2 to 10 atoms): 5 to 6 s each on 16 vCPUs (AMD EPYC, Intel Xeon).", "HSE06 band edges of a bulk crystal in our DFT code, 2 runs (2 to 10 atoms): 6 to 8 s each on 16 vCPUs (AMD EPYC, Intel Xeon).", "r²SCAN+rVV10 relaxation of a slab in our DFT code, 3 runs (51 to 111 atoms): 45 to 280 s each on 16 vCPUs (AMD EPYC).", "r²SCAN+rVV10 single point of a slab in our DFT code, 3 runs (51 to 111 atoms): 13 to 95 s each on 16 vCPUs (AMD EPYC).", "r²SCAN+rVV10 single point of a slab, from further starts of its spins, in our DFT code, 4 runs (51 to 111 atoms): 28 to 177 s each on 16 vCPUs (AMD EPYC).", "r²SCAN+rVV10 relaxation of a slab, from further starts of its spins, in our DFT code (51 atoms): 105 s on 16 vCPUs (AMD EPYC).", "HSE06 band edges of Si, at listed points and over the zone, in our DFT code (2 atoms): 7 s on 16 vCPUs (AMD EPYC).", "HSE06 band edges of InGaO₃, at listed points and over the zone, in our DFT code (10 atoms): 13 s on 16 vCPUs (AMD EPYC)."]}